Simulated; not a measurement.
{"property": "binding of a point defect to a dislocation", "host": "Al", "host_structure": "fcc", "dislocation": "1/2⟨110⟩ 60° dislocation", "burgers_vector": "1/2⟨110⟩, 2.84 Å long", "line": "⟨110⟩", "glide_plane": "{111}", "defect": "interstitial O", "series": ["Interstitials at the 1/2⟨110⟩ 60° dislocation in Al, by defect", "Interstitial O at the dislocations of Al, by dislocation", "Interstitial O at the 1/2⟨110⟩ 60° dislocation in fcc elements, by host"], "definition": "The defect's energy in the perfect crystal less that at its best place found at the core, each over the same cell without it, so that a positive value means attraction. The defect is defined by the atoms added and removed, and may take any shape.", "cell": "A periodic cell of 630 atoms, 8.5 Å long along the line, has two straight dislocations of opposite sign. Each lies 24 Å from the nearest other, and the cell was strained to cancel its mean normal stresses across the line, which leaves shear stresses of up to 0.4 GPa. Like dislocations repeat every 43 Å on a glide plane, which makes a split or spread core narrower than a lone one. One dislocation takes the defect.", "method": "Plane-wave PAW DFT in our DFT code, at 0 K, with no vibrations or spin–orbit coupling. Every run has a cutoff of 330 eV (the middle of its fade, and below the program's default for many elements) and Gaussian smearing of 0.25 eV. PBEsol relaxed the structures, at its own lattice. The values in r²SCAN and RPBE are single points on those, scaled to each one's own volume. Each supercell's energy follows our DFT code's search for lower electronic states, magnetic ones included. The reference is a perfect supercell of 243 atoms with the same length along the line. Forces are under 0.02 eV/Å, with the atoms over 11 Å across the line from the defect held, on a 1×1×2 k-mesh that is shifted by a quarter step. Half-shifted meshes of 2×2×7 and 3×3×7 in the two cells, run from the same moments with no new search, change PBEsol's binding by +0.04 eV, which is added to each method's value. They also decide between places within 0.08 eV.", "search": "At the core the learned potential PET-MAD made 72 relaxations, from unlike hollows and other places and from random leaps. DFT relaxed 4 structures: the lowest of those. The perfect crystal was searched likewise, with 1 in DFT.", "known_errors": "This kind of calculation narrowly missed its check against measurements. r²SCAN gave 9 of 13 bindings within a factor of 1.5 (median error 18%), while H in Al, N in Fe, O in Ta and Ag in Al were 36 to 70% too weak. Differences between like cases had 13 of 16 signs right, but a median error of 53%, where 50% was allowed. That covers only the hosts Al, Fe, Ni, Cu, Ag, Ta and W. In a test with embedded-atom potentials, this cell bound a vacancy 15% more strongly in Al and 26% more strongly in Cu than a cell over twice as wide. In 5 DFT repeats, a line at least half as long again changed the binding by 0.015 eV (3%) on average. In 11 random cases, a search twice as wide and from another seed changed none by over 0.03 eV (3%). On nine bindings in Al, Cu, Mo and W, eight of them in smaller cells, r²SCAN in VASP differed by 0.012 eV (2%) on average, and by at most 0.035 eV (9%). On 27 in Al, Nb and Ta it differed by 0.029 eV (4%) on average, and most for Fe, whose moments differed too: by 0.12 eV (14%) in Ta, and by 0.23 eV in Nb, where our DFT code found no binding. In 58 tests of r²SCAN, PBEsol and RPBE on small cells, these settings gave forces within 0.5% of those at 600 eV with the default cores.", "binding_energy_eV": {"PBEsol": 0.14, "r²SCAN": 0.21, "RPBE": 0.15}, "agreement": "All find attraction. They span 0.07 eV, or 42% of their mean size.", "by_place": {"about": "PBEsol's binding at each unlike place that it relaxed, on the relaxations' mesh, plus the finer meshes' change of the best place's binding. So the other rows can be 0.1 eV off.", "columns": ["x from the core's middle (Å)", "y", "the clean site's volume (% over the crystal's)", "nearest atoms", "binding (eV)"], "rows": [[-0.8, 1.8, 5.5, "4 Al at 1.90–1.94 Å", 0.14], [-2.5, 3.1, 5.3, "4 Al at 1.88–1.93 Å", 0.12], [2.0, 0.9, 5.0, "4 Al at 1.87–1.96 Å", 0.03]]}, "structures_in_PBEsol": {"about": "Of the main states. Atoms are given in Å from the guest, with z along the line, and at the core y normal to {111}. The crystal's nearest neighbours are 2.84 Å apart. An interstitial's clean site is the six nearest atoms of the clean cell. A Löwdin charge depends on its basis, and suits only a comparison of the two places.", "clean_core": {"atoms_unlike_the_crystal's_by_common_neighbour_analysis_in_2.84_ang_of_line": {"hcp": 4, "other": 4}}, "at_the_core": {"ang_from_the_core's_middle": 2.0, "side": "away from the extra half-plane (stretched)", "clean_site's_Voronoi_volume_percent_over_the_crystal's": 5.5, "nearest_atoms": "4 Al at 1.90–1.94 Å", "host_atoms_that_moved_over_0.3_bonds": 0, "Lowdin_charge_e": -0.73, "moment_added_to_the_cell_muB": 0.0, "atoms": ["O 0.00 0.00 0.00", "Al 1.11 -0.45 1.48", "Al 0.02 1.92 0.07", "Al 1.05 -0.47 -1.55", "Al -1.90 -0.43 -0.07", "Al 0.51 -2.96 -0.24", "Al 0.02 1.84 -2.79", "Al -1.85 -0.42 2.79", "Al 0.00 1.84 2.91", "Al -1.80 -0.40 -2.93", "Al 2.62 1.86 -1.28", "Al -2.61 1.89 -1.39", "Al -2.61 1.89 1.44", "Al -1.81 -2.81 1.24", "Al 2.63 1.87 1.58", "Al 3.63 -0.37 0.05", "Al -1.81 -2.79 -1.59", "Al 0.49 -2.82 2.61", "Al 2.81 -2.76 1.13", "Al 0.50 -2.81 -3.06"]}, "in_the_perfect_crystal": {"nearest_atoms": "4 Al at 1.88 Å", "host_atoms_that_moved_over_0.3_bonds": 0, "Lowdin_charge_e": -0.74, "moment_added_to_the_cell_muB": 0.0, "atoms": ["O 0.00 0.00 0.00", "Al 0.89 -0.63 -1.53", "Al 0.89 -0.63 1.53", "Al -1.77 -0.64 0.00", "Al 0.01 1.88 0.00", "Al -1.64 -0.60 -2.85", "Al 0.02 1.75 -2.85", "Al -1.64 -0.60 2.85", "Al -2.47 1.75 -1.42", "Al -2.47 1.75 1.42", "Al 0.02 1.75 2.85", "Al -0.83 -2.91 1.43", "Al -0.83 -2.91 -1.43", "Al 2.47 1.76 -1.43", "Al 2.47 1.75 1.43", "Al 1.66 -2.91 0.00", "Al 3.31 -0.59 0.00"]}}, "run_times": ["PBEsol relaxation of the host alone in the dipole's cell, with a search for lower electronic states, in our DFT code (630 atoms): 513 s on 32 vCPUs (AMD EPYC).", "a search of a defect's sites and shapes, with the learned potential PET-MAD, 2 runs (243 to 630 atoms): 316 to 365 s each on 16 vCPUs (Intel Xeon).", "PBEsol relaxation of the defect in the dipole's cell, with a search for lower electronic states, in our DFT code, 4 runs (631 atoms): 35 to 36 s each on one H100.", "PBEsol single point of the host alone in the dipole's cell, on a finer mesh, in our DFT code (630 atoms): 22 s on one H100.", "PBEsol single point of the defect in the dipole's cell, on a finer mesh, in our DFT code, 2 runs (631 atoms): 26 s each on one H100.", "r²SCAN single point of the defect in the dipole's cell, with a search for lower electronic states, in our DFT code (631 atoms): 36 s on one H100.", "r²SCAN single point of the host alone in the dipole's cell, with a search for lower electronic states, in our DFT code (630 atoms): 591 s on 32 vCPUs (AMD EPYC).", "RPBE single point of the defect in the dipole's cell, with a search for lower electronic states, in our DFT code (631 atoms): 28 s on one H100.", "RPBE single point of the host alone in the dipole's cell, with a search for lower electronic states, in our DFT code (630 atoms): 409 s on 32 vCPUs (AMD EPYC).", "PBEsol relaxation of the host alone in the perfect supercell, with a search for lower electronic states, in our DFT code (243 atoms): 136 s on 8 vCPUs (AMD EPYC).", "PBEsol relaxation of the defect in the perfect supercell, with a search for lower electronic states, in our DFT code (244 atoms): 163 s on 8 vCPUs (AMD EPYC).", "PBEsol single point of the host alone in the perfect supercell, on a finer mesh, in our DFT code (243 atoms): 67 s on 32 vCPUs (AMD EPYC).", "PBEsol single point of the defect in the perfect supercell, on a finer mesh, in our DFT code (244 atoms): 13 s on one H100.", "r²SCAN single point of the defect in the perfect supercell, with a search for lower electronic states, in our DFT code (244 atoms): 212 s on 8 vCPUs (AMD EPYC).", "r²SCAN single point of the host alone in the perfect supercell, with a search for lower electronic states, in our DFT code (243 atoms): 176 s on 8 vCPUs (AMD EPYC).", "RPBE single point of the defect in the perfect supercell, with a search for lower electronic states, in our DFT code (244 atoms): 145 s on 8 vCPUs (AMD EPYC).", "RPBE single point of the host alone in the perfect supercell, with a search for lower electronic states, in our DFT code (243 atoms): 156 s on 8 vCPUs (AMD EPYC)."]}